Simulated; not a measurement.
{"material": "I4₁/amd BaCu₂O₂(001) on P4/nmm LaCuOSe(102)", "family": "junctions of semiconductors and insulators", "design": {"substrate": "LaCuOSe", "film": "BaCu2O2", "fit": 1}, "method": "One abrupt interface between two stoichiometric slabs in vacuum, at 0 K, with the film strained to the substrate. Each crystal was relaxed beforehand in r²SCAN+rVV10 in VASP. The learned potential PET-MAD ranked its faces and endings, and with D3 chose the arrangement, and but for a ferromagnet set the film's thinning and inner displacements and each slab's far face, which DFT holds as they are. r²SCAN+rVV10 in our DFT code (PAW, 480 eV, dipole correction) relaxed up to 6 Å on each side of the interface, and the same atoms of each slab alone, for up to three pairs of endings. The values are those of the pair with the highest work of separation less what its two cuts cost in the potential. Band edges are those of the unstrained bulk crystals in HSE06, plus any spin–orbit shift from r²SCAN in VASP, lined up by the atoms' potentials in each slab's middle, and followed to the interface along any field there.", "check_against_measurements": {"summary": "The valence offsets were compared with published measurements on 103 pairs, whatever face was measured, and the conduction offsets on 40, many of them derived from measured gaps. They were 0.91 and 0.93 eV off (root mean square). Half of the valence offsets were within 0.38 eV, but 19 missed by over 1 eV, and the worst by 3.9 eV. Sorted afterwards, those with a face that is said to be made neutral by a partly filled plane, or with a warning of a field, did no better than predicting no change, and those with a gap of over 6 eV were about 1.2 eV off. The work and the dipole are unchecked. About a fifth of the library was added after this comparison: most of its magnets, ordered alloys and semimetals, every crystal of over 24 atoms, and those with Pr, Nd or a noble gas.", "properties": {"valence offset": {"bar": "missed, with a mean error in a change of 0.92 eV, against a bar of 0.35 and 1.76 for predicting no change", "least_change_taken_as_resolved": "0.95 eV"}, "conduction offset": {"bar": "missed, with a mean error in a change of 0.70 eV, against a bar of 0.35 and 1.42 for predicting no change", "least_change_taken_as_resolved": "0.95 eV"}}}, "known_limit": "An outer plane is only partly filled on BaCu₂O₂(001) (which keeps Cu of a plane of Cu₂). Such a face's bare levels may be far from a real surface's, and so may the line-up where the crystals hardly bond. The comparison with measurements didn't count these among its partly filled polar planes. Our DFT code often warns that a k-mesh, which is shifted off Γ, lacks the crystal's symmetry. For 107 bulk crystals with that warning, the HSE06 gaps were within 0.1 eV of VASP's. Its effect on the slabs is untested.", "warnings": ["Nothing tests whether the two crystals would react, or whether this interface could be grown. Other faces, endings or oxygen contents can give very different values."], "caution": "Some of these results are doubtful; see the notes after them.", "substrate": {"formula": "LaCuOSe", "space_group": "P4/nmm", "lattice_lengths_A": [4.043, 4.043, 8.748], "face": "(102)", "cells_in_the_ending": 1, "outer_planes_before_relaxing": "CuO, LaSe at 0.6 Å, LaSe at 0.9 Å, CuO at 1.5 Å", "hse06_gap_eV": 2.62, "spin_orbit_coupling_included": true, "bare_ionisation_energy_eV": 4.48, "bare_electron_affinity_eV": 1.86}, "film": {"formula": "BaCu2O2", "space_group": "I4_1/amd", "lattice_lengths_A": [5.693, 5.693, 10.027], "face": "(001)", "cells_in_the_ending": 1, "outer_planes_before_relaxing": "Cu, BaO₂ at 1.3 Å, Cu₂ at 2.5 Å", "hse06_gap_eV": 2.58, "spin_orbit_coupling_included": true, "bare_ionisation_energy_eV": 3.33, "bare_electron_affinity_eV": 0.75}, "fit": "3 cells of BaCu₂O₂(001) on 2 of LaCuOSe(102), with [110] along [010], in 96.3 Å² and 232 atoms; the film is strained by +0.4% and −1.4% in the plane and +0.6% along its normal", "values": {"valence_offset_eV": -0.73, "conduction_offset_eV": -0.77, "work_of_separation_J_per_m2": 1.17, "shortest_distance_across_A": 1.89, "interface_dipole_eV": -1.88, "alignment": "staggered (type II), with the lower conduction edge in BaCu₂O₂ and the higher valence edge in LaCuOSe"}, "standard_errors": {}, "definitions": {"valence_offset_eV": "The film's valence edge less the substrate's.", "conduction_offset_eV": "The film's conduction edge less the substrate's.", "work_of_separation_J_per_m2": "The energy to part the interface into two relaxed slabs, with the film still strained.", "shortest_distance_across_A": "The shortest distance between an atom of the substrate and one of the film.", "interface_dipole_eV": "How far joining raises the film's levels against the substrate's, from where a common vacuum level puts them."}, "search": ["the learned potential PET-MAD, with D3's dispersion, relaxed 32 placings, and has a work of separation of 1.19 J/m² for this one", "LaCuOSe ends, before relaxing and in one cell of its face, in CuO, LaSe at 0.6 Å, LaSe at 0.9 Å, CuO at 1.5 Å", "BaCu₂O₂ ends, before relaxing and in one cell of its face, in Cu, BaO₂ at 1.3 Å, Cu₂ at 2.5 Å"], "other_endings": [], "bonding": "shortest distance across 1.89 Å (Cu–O, the film's atom first); contacts within 1.17 times their covalent radii and 0.7 Å of both atoms' shortest: Cu–O 1.0 per nm² at 1.89 Å, O–Cu 1.0 per nm² at 2.01 Å, Cu–Se 2.1 per nm² at 2.33–2.38 Å, O–La 3.1 per nm² at 2.35–2.61 Å, Ba–O 1.0 per nm² at 2.58 Å, Cu–Cu 3.1 per nm² at 2.76–2.98 Å, Ba–Se 2.1 per nm² at 3.13–3.21 Å, Ba–Cu 1.0 per nm² at 3.69 Å", "structure": {"cell_A": [[-8.085, 0.0, 0.0], [-4.043, -11.912, 0.0], [0.0, 0.0, 53.76]], "symbols": "Cu O Se La La Se Cu O Cu O Se La La Se Cu O Cu O Se La La Se Cu O Cu O Se La La Se Cu O Cu O Se La La Se Cu O Cu O Se La La Se Cu O Cu O Se La La Se Cu O Cu O Se La La Se Cu O Cu O Se La La Se Cu O Cu O Se La La Se Cu O Cu O Se La La Se Cu O Cu O Se La La Se Cu O Cu O Se La La Se Cu O Cu O Se La La Se Cu O Cu O Ba O Cu Cu O Ba O Cu Cu O Ba O Cu Cu O Ba O Cu Cu O Ba O Cu Cu O Ba O Cu Cu O Ba O Cu Cu O Ba O Cu Cu O Ba O Cu Cu O Ba O Cu Cu O Ba O Cu Cu O Ba O Cu Cu O Ba O Cu Cu O Ba O Cu Cu O Ba O Cu Cu O Ba O Cu Cu O Ba O Cu Cu O Ba O Cu Cu O Ba O Cu Cu O Ba O Cu Cu O Ba O Cu Cu O Ba O Cu Cu O Ba O Cu Cu O Ba O Cu", "substrate_atoms": 112, "positions_from_the_learned_potential_A": [[-8.08, -4.4, 7.88], [-8.09, -10.51, 7.36], [-8.09, -2.02, 7.72], [-8.09, -8.29, 8.03], [-6.07, -11.42, 8.11], [-6.06, -5.68, 8.11], [-6.06, -3.04, 8.8], [-6.06, -9.17, 8.8], [-8.08, -1.85, 10.18], [-8.09, -7.81, 10.28], [-8.08, -11.3, 10.74], [-8.09, -5.5, 10.91], [-6.07, -8.7, 11.16], [-6.06, -2.91, 11.27], [-6.06, -0.47, 11.72], [-6.06, -6.42, 11.74], [-8.09, -10.98, 13.22], [-8.09, -5.02, 13.22], [-8.09, -8.52, 13.7], [-8.09, -2.74, 13.86], [-6.06, -5.93, 14.05], [-6.06, -0.14, 14.21], [-6.06, -9.6, 14.7], [-6.06, -3.65, 14.7], [-8.09, -8.23, 16.18], [-8.09, -2.28, 16.18], [-8.09, -5.78, 16.67], [-8.09, -11.91, 16.83], [-6.06, -3.18, 17.02], [-6.06, -9.31, 17.18], [-6.06, -6.86, 17.67], [-6.06, -0.9, 17.67], [-8.09, -5.49, 19.15], [-8.09, -11.44, 19.15], [-8.09, -3.04, 19.64], [-8.09, -9.16, 19.8], [-6.06, -0.44, 19.99], [-6.06, -6.57, 20.15], [-6.06, -4.12, 20.64], [-6.06, -10.07, 20.64], [-8.07, -2.72, 22.1], [-8.09, -8.68, 22.11], [-8.0, -0.26, 22.61], [-8.09, -6.41, 22.83], [-6.1, -9.61, 22.97], [-6.06, -3.76, 23.12], [-5.98, -1.29, 23.71], [-6.09, -7.33, 23.64], [-8.09, -11.86, 25.06], [-8.05, -5.84, 25.24], [-8.29, -9.4, 25.55], [-7.81, -3.57, 26.03], [-6.07, -6.79, 25.95], [-5.9, -1.13, 26.3], [-6.41, -10.49, 26.68], [-5.76, -4.48, 26.49], [-4.04, -4.4, 7.88], [-4.04, -10.51, 7.36], [-4.04, -2.02, 7.72], [-4.04, -8.29, 8.03], [-10.11, -11.42, 8.11], [-2.02, -5.68, 8.11], [-2.02, -3.04, 8.8], [-10.11, -9.17, 8.8], [-4.04, -1.85, 10.18], [-4.04, -7.81, 10.28], [-4.04, -11.3, 10.74], [-4.04, -5.5, 10.91], [-10.11, -8.7, 11.16], [-2.02, -2.91, 11.27], [-2.02, -0.47, 11.72], [-10.11, -6.42, 11.74], [-4.04, -10.98, 13.22], [-4.04, -5.02, 13.22], [-4.04, -8.52, 13.7], [-4.04, -2.74, 13.86], [-2.02, -5.93, 14.05], [-2.02, -0.14, 14.21], [-10.11, -9.6, 14.7], [-2.02, -3.65, 14.7], [-4.04, -8.23, 16.18], [-4.04, -2.28, 16.18], [-4.04, -5.78, 16.67], [-4.04, -11.91, 16.83], [-2.02, -3.18, 17.02], [-10.11, -9.31, 17.18], [-10.11, -6.86, 17.67], [-2.02, -0.9, 17.67], [-4.04, -5.49, 19.15], [-4.04, -11.44, 19.15], [-4.04, -3.04, 19.64], [-4.04, -9.16, 19.8], [-2.02, -0.44, 19.99], [-10.11, -6.57, 20.15], [-2.02, -4.12, 20.64], [-10.11, -10.07, 20.64], [-4.0, -2.76, 22.1], [-4.07, -8.71, 22.15], [-4.04, -0.29, 22.58], [-4.05, -6.43, 22.74], [-10.11, -9.57, 22.95], [-1.96, -3.89, 23.07], [-1.98, -1.44, 23.31], [-10.1, -7.3, 23.59], [-7.92, -0.1, 25.06], [-4.02, -5.93, 25.02], [-4.33, -9.59, 25.78], [-3.93, -3.54, 25.41], [-10.15, -6.71, 25.97], [-1.96, -1.15, 25.74], [-10.32, -10.62, 26.4], [-2.27, -4.51, 26.68], [-6.16, -2.27, 46.33], [-4.88, -1.0, 46.36], [-10.89, -10.86, 46.4], [-0.85, -1.02, 45.98], [-1.82, -0.08, 44.76], [-7.97, -1.97, 44.78], [-6.96, -3.05, 43.7], [-4.88, -0.99, 43.75], [-2.85, -2.98, 43.67], [-1.82, -1.97, 42.51], [-7.92, -0.01, 42.51], [-0.83, -0.99, 41.3], [-6.89, -2.97, 41.2], [-4.87, -0.99, 41.1], [-9.92, -11.91, 39.93], [-3.86, -9.92, 39.94], [-10.94, -10.91, 38.77], [-0.83, -0.99, 38.67], [-6.89, -10.92, 38.57], [-5.88, -1.98, 37.41], [-7.9, -3.97, 37.41], [-4.87, -0.99, 36.25], [-10.94, -10.92, 36.15], [-0.83, -0.99, 36.05], [-5.88, -11.91, 34.89], [-7.9, -1.98, 34.89], [-6.9, -2.97, 33.73], [-4.87, -0.99, 33.63], [-2.85, -2.97, 33.53], [-1.83, -1.99, 32.37], [-11.95, -11.9, 32.37], [-0.82, -0.98, 31.22], [-6.95, -2.99, 30.93], [-5.08, -0.89, 31.12], [-9.97, -11.73, 29.92], [-3.83, -9.8, 29.92], [-10.83, -10.66, 28.73], [-0.73, -0.7, 28.55], [-7.02, -11.0, 28.53], [-9.34, -4.04, 28.2], [-6.16, -10.21, 46.33], [-4.88, -8.94, 46.36], [-6.85, -6.89, 46.4], [-8.94, -8.96, 45.98], [-9.9, -8.03, 44.76], [-7.97, -9.91, 44.78], [-6.96, -10.99, 43.7], [-4.88, -8.93, 43.75], [-10.94, -10.92, 43.67], [-9.91, -9.91, 42.51], [-7.92, -7.96, 42.51], [-8.91, -8.93, 41.3], [-6.89, -10.92, 41.2], [-4.87, -8.93, 41.1], [-5.88, -7.94, 39.93], [-7.9, -5.95, 39.94], [-6.9, -6.94, 38.77], [-8.91, -8.93, 38.67], [-2.85, -6.95, 38.57], [-5.88, -9.92, 37.41], [-7.9, -11.91, 37.41], [-4.87, -8.93, 36.25], [-6.89, -6.94, 36.15], [-8.91, -8.93, 36.05], [-9.92, -7.94, 34.89], [-7.9, -9.92, 34.89], [-6.9, -10.91, 33.73], [-4.87, -8.93, 33.63], [-10.94, -10.92, 33.53], [-9.94, -9.92, 32.38], [-7.92, -7.96, 32.44], [-8.9, -8.93, 31.26], [-6.87, -10.9, 31.12], [-4.98, -8.84, 30.96], [-5.81, -7.86, 29.66], [-7.84, -5.91, 29.67], [-6.78, -6.84, 28.46], [-8.71, -8.91, 28.7], [-2.79, -7.11, 28.35], [-4.31, -0.19, 27.78], [-2.12, -6.24, 46.33], [-8.92, -4.97, 46.36], [-2.81, -2.92, 46.4], [-4.89, -4.99, 45.98], [-5.86, -4.06, 44.76], [-3.93, -5.94, 44.78], [-2.92, -7.02, 43.7], [-8.93, -4.96, 43.75], [-6.9, -6.95, 43.67], [-5.87, -5.94, 42.51], [-3.88, -3.98, 42.51], [-4.87, -4.96, 41.3], [-2.85, -6.94, 41.2], [-8.91, -4.96, 41.1], [-1.84, -3.96, 39.93], [-3.86, -1.98, 39.94], [-2.85, -2.97, 38.77], [-4.87, -4.96, 38.67], [-6.89, -2.97, 38.57], [-9.92, -5.95, 37.41], [-3.86, -7.94, 37.41], [-8.91, -4.96, 36.25], [-2.85, -2.97, 36.15], [-4.87, -4.96, 36.05], [-5.88, -3.96, 34.89], [-3.86, -5.95, 34.89], [-2.85, -6.94, 33.73], [-8.91, -4.96, 33.63], [-6.89, -6.95, 33.53], [-5.87, -5.93, 32.41], [-3.85, -3.97, 32.35], [-4.89, -4.96, 31.22], [-2.79, -6.98, 31.09], [-8.81, -5.14, 31.04], [-1.95, -3.85, 30.47], [-3.96, -1.86, 30.08], [-2.86, -2.9, 29.14], [-4.45, -4.96, 28.66], [-7.73, -3.07, 28.35], [-3.88, -8.51, 27.77]], "relaxed_positions_A": [[-8.08, -4.4, 7.88], [-8.09, -10.51, 7.36], [-8.09, -2.02, 7.72], [-8.09, -8.29, 8.03], [-6.07, -11.42, 8.11], [-6.06, -5.68, 8.11], [-6.06, -3.04, 8.8], [-6.06, -9.17, 8.8], [-8.08, -1.85, 10.18], [-8.09, -7.81, 10.28], [-8.08, -11.3, 10.74], [-8.09, -5.5, 10.91], [-6.07, -8.7, 11.16], [-6.06, -2.91, 11.27], [-6.06, -0.47, 11.72], [-6.06, -6.42, 11.74], [-8.09, -10.98, 13.22], [-8.09, -5.02, 13.22], [-8.09, -8.52, 13.7], [-8.09, -2.74, 13.86], [-6.06, -5.93, 14.05], [-6.06, -0.14, 14.21], [-6.06, -9.6, 14.7], [-6.06, -3.65, 14.7], [-8.09, -8.23, 16.18], [-8.09, -2.28, 16.18], [-8.09, -5.78, 16.67], [-8.09, -11.91, 16.83], [-6.06, -3.18, 17.02], [-6.06, -9.31, 17.18], [-6.06, -6.86, 17.67], [-6.06, -0.9, 17.67], [-8.09, -5.49, 19.15], [-8.09, -11.44, 19.15], [-8.09, -3.04, 19.64], [-8.09, -9.16, 19.8], [-6.06, -0.44, 19.99], [-6.06, -6.57, 20.15], [-6.06, -4.12, 20.64], [-6.06, -10.07, 20.64], [-8.07, -2.72, 22.09], [-8.09, -8.68, 22.12], [-8.0, -0.27, 22.61], [-8.09, -6.4, 22.83], [-6.1, -9.6, 22.98], [-6.06, -3.75, 23.11], [-5.99, -1.27, 23.72], [-6.1, -7.32, 23.64], [-8.13, -11.86, 25.09], [-8.05, -5.84, 25.25], [-8.31, -9.4, 25.55], [-7.83, -3.57, 26.05], [-6.07, -6.79, 25.96], [-5.91, -1.12, 26.3], [-6.46, -10.55, 26.66], [-5.77, -4.49, 26.51], [-4.04, -4.4, 7.88], [-4.04, -10.51, 7.36], [-4.04, -2.02, 7.72], [-4.04, -8.29, 8.03], [-10.11, -11.42, 8.11], [-2.02, -5.68, 8.11], [-2.02, -3.04, 8.8], [-10.11, -9.17, 8.8], [-4.04, -1.85, 10.18], [-4.04, -7.81, 10.28], [-4.04, -11.3, 10.74], [-4.04, -5.5, 10.91], [-10.11, -8.7, 11.16], [-2.02, -2.91, 11.27], [-2.02, -0.47, 11.72], [-10.11, -6.42, 11.74], [-4.04, -10.98, 13.22], [-4.04, -5.02, 13.22], [-4.04, -8.52, 13.7], [-4.04, -2.74, 13.86], [-2.02, -5.93, 14.05], [-2.02, -0.14, 14.21], [-10.11, -9.6, 14.7], [-2.02, -3.65, 14.7], [-4.04, -8.23, 16.18], [-4.04, -2.28, 16.18], [-4.04, -5.78, 16.67], [-4.04, -11.91, 16.83], [-2.02, -3.18, 17.02], [-10.11, -9.31, 17.18], [-10.11, -6.86, 17.67], [-2.02, -0.9, 17.67], [-4.04, -5.49, 19.15], [-4.04, -11.44, 19.15], [-4.04, -3.04, 19.64], [-4.04, -9.16, 19.8], [-2.02, -0.44, 19.99], [-10.11, -6.57, 20.15], [-2.02, -4.12, 20.64], [-10.11, -10.07, 20.64], [-3.99, -2.76, 22.09], [-4.07, -8.7, 22.15], [-4.04, -0.29, 22.58], [-4.05, -6.42, 22.75], [-10.11, -9.57, 22.96], [-1.97, -3.89, 23.07], [-1.97, -1.45, 23.32], [-10.11, -7.3, 23.6], [-7.92, -0.09, 25.06], [-4.03, -5.93, 25.04], [-4.36, -9.59, 25.8], [-3.94, -3.54, 25.43], [-10.15, -6.71, 25.99], [-1.97, -1.12, 25.75], [-10.34, -10.62, 26.43], [-2.29, -4.5, 26.7], [-6.15, -2.28, 46.34], [-4.87, -1.01, 46.37], [-10.88, -10.87, 46.41], [-0.84, -1.03, 45.99], [-1.81, -0.09, 44.77], [-7.96, -1.98, 44.79], [-6.95, -3.06, 43.71], [-4.87, -1.0, 43.76], [-2.85, -2.99, 43.68], [-1.81, -1.98, 42.53], [-7.91, -0.02, 42.52], [-0.82, -1.0, 41.31], [-6.88, -2.98, 41.21], [-4.86, -1.0, 41.11], [-9.92, -11.92, 39.95], [-3.85, -9.93, 39.95], [-10.93, -10.92, 38.79], [-0.82, -1.0, 38.69], [-6.88, -10.93, 38.59], [-5.87, -1.99, 37.43], [-7.9, -3.98, 37.43], [-4.86, -1.0, 36.27], [-10.93, -10.93, 36.17], [-0.82, -1.0, 36.06], [-5.87, -11.92, 34.9], [-7.89, -1.99, 34.9], [-6.89, -2.98, 33.74], [-4.86, -1.0, 33.64], [-2.84, -2.98, 33.54], [-1.82, -2.0, 32.39], [-11.94, -11.91, 32.39], [-0.82, -0.99, 31.24], [-6.93, -3.0, 30.95], [-5.08, -0.89, 31.12], [-9.95, -11.74, 29.91], [-3.82, -9.81, 29.93], [-10.82, -10.66, 28.72], [-0.73, -0.7, 28.58], [-7.0, -11.02, 28.54], [-9.36, -4.04, 28.24], [-6.15, -10.22, 46.34], [-4.87, -8.95, 46.37], [-6.84, -6.9, 46.41], [-8.93, -8.97, 45.99], [-9.89, -8.04, 44.77], [-7.96, -9.92, 44.79], [-6.95, -11.0, 43.71], [-4.87, -8.95, 43.76], [-10.93, -10.93, 43.68], [-9.9, -9.92, 42.53], [-7.91, -7.97, 42.52], [-8.9, -8.94, 41.31], [-6.88, -10.93, 41.21], [-4.86, -8.94, 41.11], [-5.87, -7.95, 39.95], [-7.89, -5.96, 39.95], [-6.89, -6.95, 38.79], [-8.91, -8.94, 38.69], [-2.84, -6.96, 38.59], [-5.87, -9.93, 37.43], [-7.9, -11.92, 37.43], [-4.86, -8.94, 36.27], [-6.88, -6.95, 36.17], [-8.91, -8.94, 36.06], [-9.92, -7.95, 34.9], [-7.89, -9.93, 34.9], [-6.89, -10.92, 33.74], [-4.86, -8.94, 33.64], [-10.93, -10.93, 33.54], [-9.92, -9.93, 32.4], [-7.9, -7.97, 32.44], [-8.9, -8.94, 31.27], [-6.86, -10.92, 31.14], [-4.96, -8.86, 30.98], [-5.79, -7.88, 29.68], [-7.82, -5.92, 29.69], [-6.75, -6.86, 28.49], [-8.68, -8.91, 28.71], [-2.77, -7.11, 28.34], [-4.31, -0.23, 27.83], [-2.11, -6.25, 46.34], [-8.91, -4.98, 46.37], [-2.8, -2.93, 46.41], [-4.89, -5.0, 45.99], [-5.85, -4.07, 44.77], [-3.92, -5.95, 44.79], [-2.91, -7.03, 43.71], [-8.92, -4.97, 43.76], [-6.89, -6.96, 43.68], [-5.86, -5.95, 42.53], [-3.87, -3.99, 42.52], [-4.86, -4.97, 41.31], [-2.84, -6.95, 41.21], [-8.91, -4.97, 41.11], [-1.83, -3.97, 39.95], [-3.85, -1.99, 39.95], [-2.84, -2.98, 38.79], [-4.86, -4.97, 38.69], [-6.88, -2.98, 38.59], [-9.92, -5.96, 37.43], [-3.85, -7.95, 37.43], [-8.9, -4.97, 36.27], [-2.84, -2.98, 36.17], [-4.86, -4.97, 36.06], [-5.87, -3.97, 34.9], [-3.85, -5.96, 34.9], [-2.84, -6.95, 33.74], [-8.91, -4.97, 33.64], [-6.88, -6.96, 33.54], [-5.87, -5.95, 32.41], [-3.84, -3.98, 32.38], [-4.89, -4.96, 31.24], [-2.77, -6.99, 31.11], [-8.79, -5.14, 31.06], [-1.94, -3.87, 30.5], [-3.95, -1.86, 30.1], [-2.85, -2.92, 29.18], [-4.46, -4.96, 28.69], [-7.74, -3.06, 28.34], [-3.87, -8.53, 27.81]], "largest_force_eV_per_A": 0.066}, "notes_on_the_results": {"warnings": ["The interface has rearranged, moving an atom of Cu in BaCu₂O₂ by 1.7 Å. The work includes that, and another search could end elsewhere."]}, "run_times": ["structure search with the learned potential PET-MAD and D3 (232 atoms): 435 s on 16 vCPUs (AMD EPYC).", "r²SCAN+rVV10 potentials and edges of a bulk crystal in our DFT code, 2 runs (8 to 10 atoms): 5 to 6 s each on 16 vCPUs (AMD EPYC).", "HSE06 band edges of a bulk crystal in our DFT code, 2 runs (8 to 10 atoms): 7 to 14 s each on 16 vCPUs (AMD EPYC, Intel Xeon).", "r²SCAN+rVV10 relaxation of a slab in our DFT code, 3 runs (112 to 232 atoms): 133 to 681 s each on 16 vCPUs (AMD EPYC, Intel Xeon).", "r²SCAN+rVV10 single point of a slab in our DFT code, 3 runs (112 to 232 atoms): 68 to 818 s each on 16 vCPUs (AMD EPYC, Intel Xeon)."]}